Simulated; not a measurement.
{"formula": "La2Pd4Ga5", "space_group": "Fmmm", "property": "Bader charges", "method": {"name": "r²SCAN, with Bader's analysis of the density", "program": "our DFT code", "known_error": "In our tests on over 100 crystals, our DFT code's and VASP's mean charges of an element differed by 0.01 e in the median, and by about 0.3 e at most, in perchlorates, where our DFT code's match a calculation with all the electrons."}, "notes": ["Sites are numbered by element in the order of the structure's list, and are given only where an element's atoms differ by 0.05 e or more.", "A Bader charge is not an oxidation state: in a salt it's usually smaller, and in an alloy it also counts how the atoms share the space.", "Our own script averages the atoms' charges, and gives any maximum of the density on a bond between two like atoms of a non-metal or metalloid to those atoms.", "Electrons between the atoms, as in an electride, count as an atom's unless the density has a maximum there."], "structure": {"cell": {"a": 5.496, "b": 9.46, "c": 16.294}, "sites": [["La", "8i", 0, 0, 0.3698], ["Pd", "16m", 0, 0.1581, 0.1315], ["Ga", "4a", 0, 0, 0], ["Ga", "8e", 0.25, 0.25, 0], ["Ga", "8f", 0.25, 0.25, 0.25]], "relaxed_in": "r²SCAN", "starting_structure": "a guess, made by putting other elements into a known structure and scaling its cell"}, "values": {"mean_charges_e": {"La": 1.55, "Pd": -0.82, "Ga": 0.04}, "charges_of_unlike_sites_e": {"Ga1": -0.02, "Ga2": -0.04, "Ga3": 0.15}, "mean_basin_volumes_Å3": {"La": 22.2, "Pd": 20.7, "Ga": 16.9}}, "ground_state": {"method": "r²SCAN", "program": "our DFT code", "energy_above_hull_meV_per_atom": 42, "magnetic_order": "none"}, "run_times": {"this_property": ["Our DFT code, r²SCAN single point with Bader charges (11 atoms, 396 k-points): 85 s on 4 vCPUs (Intel Xeon)."]}}